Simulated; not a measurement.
{"formula": "La4SnAs2", "space_group": "I-42d", "property": "orbital make-up of the electronic states", "method": {"name": "r²SCAN+rVV10, with Löwdin's projections of the states", "program": "our DFT code", "known_error": "In our tests on 61 crystals, our DFT code and VASP agreed within 0.05 eV on a centre and 1 point on a share nine times in ten, but another choice of orbitals often changes a share by 10 to 60% of itself, and typically moves a centre by 0.1 eV, or by 0.3 for an early metal's d and 0.7 for a metal's p."}, "notes": ["Our DFT code projects the states on free atoms' orbitals, made orthogonal by Löwdin's method, and our own script averages over energy, so counts and shares are approximate.", "A shell's centre is the mean energy of the middle 80% of its filled states, over all its element's atoms, and its marks are the means around their 10% and 90% points. Its count includes its share of the bonds, so a formally empty shell has one too.", "Energies are from the Fermi level, and states are counted down to −12 eV, or −17 for La 5d, Sn 5s, Sn 5p, As 4s and As 4p. A shell may have gaps between its marks, so its centre is a mean and needn't be a level. Weight in a distant band can pull a mark far out, and the centre too.", "Densities of states are of both spins, and are converged to about 5%, except beside narrow peaks and in dips. Those at the Fermi level are averaged over about 0.1 eV, so beside a steep edge they take in its tail.", "The rest of the states lies in shells that aren't named, such as most elements' outer s, or in no orbital, as between the atoms. Most metals' empty p shells aren't projected on, so their neighbours' counts and shares take in part of that weight.", "The d shell of La is wide enough to take in part of the neighbours' states, so its weight in the filled states and at the Fermi level can be too high.", "The f shell of La is empty in the free atom, so its count is mixed in from other states, and its weight in the filled states and at the Fermi level depends much on the projection.", "These states are calculated without spin–orbit coupling, which would split Sn 5p."], "caution": "The crystal's structure or ground state is in some doubt; see the notes after the results.", "values": {"filled_shells": {"La 5d": {"electrons_per_atom": 2.1, "centre_eV": -2.15, "lower_mark_eV": null, "upper_mark_eV": -0.2}, "La 4f": {"electrons_per_atom": 0.2, "centre_eV": -1.69, "lower_mark_eV": -4.2, "upper_mark_eV": -0.2}, "Sn 5s": {"electrons_per_atom": 1.3, "centre_eV": -7.1, "lower_mark_eV": -7.2, "upper_mark_eV": -6.4}, "Sn 5p": {"electrons_per_atom": 2.9, "centre_eV": -1.58, "lower_mark_eV": -3.0, "upper_mark_eV": -1.1}, "As 4s": {"electrons_per_atom": 1.5, "centre_eV": -10.58, "lower_mark_eV": -10.8, "upper_mark_eV": -10.4}, "As 4p": {"electrons_per_atom": 3.7, "centre_eV": -2.74, "lower_mark_eV": -3.5, "upper_mark_eV": -1.7}}, "states_at_the_fermi_level_per_eV_per_atom": 0.9, "mean_states_per_eV_per_atom_in_ranges_from_the_fermi_level": {"−1.5 to 0 eV": 0.56, "−0.3 to 0 eV": 0.69, "0 to 0.3 eV": 0.99, "0 to 1.5 eV": 1.06}, "shares_at_the_fermi_level_percent": {"La 5d": 81, "La 4f": 7, "As 4p": 3, "Sn 5p": 3, "the rest": 5}, "states_at_the_fermi_level_per_eV_per_atom_of_its_element": {"La 5d": 1.28, "La 4f": 0.11, "Sn 5s": 0.008, "Sn 5p": 0.17, "As 4s": 0.01, "As 4p": 0.11}}, "structure": {"cell": {"a": 9.456, "c": 9.307}, "sites": [["La", "16e", 0.0629, 0.1727, 0.3148], ["Sn", "4a", 0, 0, 0], ["As", "8d", 0.3665, 0.25, 0.125]], "relaxed_in": "r²SCAN+rVV10", "starting_structure": "a guess, made by putting other elements into another crystal's structure, and relaxing or resizing it with learned potentials"}, "ground_state": {"method": "r²SCAN+rVV10", "program": "our DFT code", "energy_above_hull_meV_per_atom": 50, "magnetic_order": "ferromagnetic", "kind_of_order_is_decided_in_this_method": false}, "notes_on_the_results": {"notes": ["Part of La 5d lies far down, among the s bands, which pull its lower mark down to −6.5 eV, so that isn't given as a value.", "Within 1.5 eV of the Fermi level the density of states, per eV and atom and averaged over about 0.1 eV, is highest (2.27) at the upper end of that range. Within 1.5 eV of the Fermi level it is lowest (0.033) at −0.75 eV.", "The remaining notes are on the crystal's structure and ground state.", "The magnetic order is undecided, since a rougher run with opposed spins, which are slight within the atomic spheres, ended near or below parallel spins and wasn't followed up. DFT often gives a metal weak moments that the real one lacks, so this one's may not be real."]}, "run_times": {"this_property": ["Our DFT code, r²SCAN+rVV10 single point with density of states (14 atoms, 6×6×6 k-mesh, 10×10×10 k-mesh for the density of states, spin-polarised): 3.7 min on 16 vCPUs (AMD EPYC)."]}}